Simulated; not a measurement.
{"formula": "Al(HPO4)(H2PO4)·4H2O", "space_group": "P2_1", "property": "orbital make-up of the electronic states", "method": {"name": "r²SCAN+rVV10, with Löwdin's projections of the states", "program": "our DFT code", "known_error": "In our tests on 61 crystals, our DFT code and VASP agreed within 0.05 eV on a centre and 1 point on a share nine times in ten, but another choice of orbitals often changes a share by 10 to 60% of itself, and typically moves a centre by 0.1 eV, or by 0.3 for an early metal's d and 0.7 for a metal's p."}, "notes": ["Our DFT code projects the states on free atoms' orbitals, made orthogonal by Löwdin's method, and our own script averages over energy, so counts and shares are approximate.", "A shell's centre is the mean energy of the middle 80% of its filled states, over all its element's atoms, and its marks are the means around their 10% and 90% points. Its count includes its share of the bonds, so a formally empty shell has one too.", "What a shell has below the lowest energy that is counted, as in the 2s bands of N, O and F, is left out, so its count can be short.", "Energies are from the valence-band top, and states are counted down to −12 eV. A shell may have gaps between its marks, so its centre is a mean and needn't be a level. Weight in a distant band can pull a mark far out, and the centre too.", "The shares of the highest filled and the lowest empty state are means over any states that are degenerate with them. Those within 0.3 eV can differ, since a flatter band nearby can outweigh that state.", "The remaining notes are on the crystal's structure and ground state.", "The gap in r²SCAN+rVV10 is typically 20 to 30% too narrow, by our tests."], "caution": "Some of these results are doubtful; see the notes after them.", "structure": {"cell": {"a": 7.23, "b": 7.409, "c": 8.324, "beta": 106.36}, "sites": [["Al", "2a", 0.0008, 0.0004, 0.2481], ["H", "2a", 0.014, 0.0026, 0.7478], ["H", "2a", 0.1882, 0.7227, 0.2033], ["H", "2a", 0.1891, 0.774, 0.7025], ["H", "2a", 0.284, 0.8929, 0.1389], ["H", "2a", 0.284, 0.6038, 0.6388], ["H", "2a", 0.3588, 0.5026, 0.4187], ["H", "2a", 0.3702, 0.9968, 0.9214], ["H", "2a", 0.4396, 0.1763, 0.1418], ["H", "2a", 0.4399, 0.323, 0.6421], ["H", "2a", 0.4325, 0.4472, 0.9479], ["H", "2a", 0.44, 0.0525, 0.4527], ["P", "2a", 0.189, 0.164, 0.6143], ["P", "2a", 0.1909, 0.3407, 0.1175], ["O", "2a", 0.0508, 0.3169, 0.6143], ["O", "2a", 0.054, 0.1849, 0.1161], ["O", "2a", 0.157, 0.0052, 0.727], ["O", "2a", 0.1598, 0.4976, 0.2281], ["O", "2a", 0.1811, 0.0999, 0.4393], ["O", "2a", 0.1807, 0.4004, 0.9395], ["O", "2a", 0.2031, 0.6425, 0.7107], ["O", "2a", 0.2038, 0.8551, 0.2112], ["O", "2a", 0.4039, 0.217, 0.702], ["O", "2a", 0.4066, 0.2834, 0.2014], ["O", "2a", 0.4295, 0.5094, 0.5378], ["O", "2a", 0.4354, 0.9881, 0.0405]], "relaxed_in": "r²SCAN+rVV10", "starting_structure": "a guess, made by putting other elements into another crystal's structure, and relaxing or resizing it with learned potentials"}, "values": {"filled_shells": {"Al 3p": {"electrons_per_atom": 0.8, "centre_eV": -5.01, "lower_mark_eV": -7.3, "upper_mark_eV": -2.3}, "H 1s": {"electrons_per_atom": 0.4, "centre_eV": -6.79, "lower_mark_eV": -8.3, "upper_mark_eV": -4.1}, "P 3p": {"electrons_per_atom": 1.1, "centre_eV": -5.06, "lower_mark_eV": -7.4, "upper_mark_eV": -2.5}, "O 2p": {"electrons_per_atom": 5.0, "centre_eV": -3.11, "lower_mark_eV": -7.3, "upper_mark_eV": -0.5}}, "shares_within_0.3_eV_of_the_valence_band_top_percent": {"O 2p": 98, "the rest": 1}, "shares_within_0.3_eV_of_the_conduction_band_bottom_percent": {"H 1s": 45, "O 2p": 3, "Al 3p": 1, "the rest": 50}, "shares_of_the_highest_filled_state_percent": {"O 2p": 98, "the rest": 1}, "shares_of_the_lowest_empty_state_percent": {"H 1s": 46, "O 2p": 2, "the rest": 52}}, "ground_state": {"method": "r²SCAN+rVV10", "program": "our DFT code", "energy_above_hull_meV_per_atom": 0, "magnetic_order": "none"}, "notes_on_the_results": {"notes": ["The rest of the states lies in shells that aren't named, such as most elements' outer s, or in no orbital, as between the atoms. At the conduction-band bottom it is so large that the named shells are a poor description."]}, "run_times": {"this_property": ["Our DFT code, r²SCAN+rVV10 single point with density of states (52 atoms, 4×4×4 k-mesh, 448-point k-mesh for the density of states): 4.5 min on 16 vCPUs (Intel Xeon)."]}}